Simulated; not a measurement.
{"material": "I4/mmm TiAl₃(101) on P-31m InSiTe₃(0001)", "family": "metals on semiconductors and insulators", "design": {"substrate": "InSiTe3", "film": "TiAl3", "fit": 1}, "method": "One abrupt interface between two stoichiometric slabs in vacuum, at 0 K, with the film strained to the substrate. Indices are on the axes of each space group's standard setting. Each crystal was relaxed beforehand in r²SCAN+rVV10 in VASP. The learned potential PET-MAD ranked its faces and endings, and with D3 chose the arrangement, and but for magnetic metals and some other magnets set the film's thinning and inner displacements and each slab's far face, which DFT holds as they are. r²SCAN+rVV10 in our DFT code (PAW, 480 eV, dipole correction) relaxed up to 6 Å on each side of the interface, and the same atoms of each slab alone, for up to three pairs of endings. The values are those of the pair with the highest work of separation less the cost of its two cuts, which is the potential's less what the bare slabs gain in DFT. Band edges are those of the unstrained bulk crystals in HSE06, plus any spin–orbit shift from r²SCAN in VASP, lined up by the atoms' potentials in each slab's middle, and followed to the interface along any field there.", "check_against_measurements": {"summary": "The barriers were compared with published measurements on 249 pairs, whatever face was measured and with a pair's two barriers related by its measured gap, and were 0.45 eV off for electrons and 0.53 for holes (root mean square), with the largest misses on wide gaps. Their differences between two substrates under one metal beat predicting none, though for electrons only narrowly without the gaps of over 5 eV, but those between two metals on one substrate didn't: they were 0.44 eV off against 0.38, though 70% of those measured at 0.2 eV or more had the right sign. The works were compared with those of 62 pairs, mostly from liquid drops on ceramics or glass and then raised by 28% (the median by which the solid metals' calculated surface energies exceed their liquids' measured surface tensions), and were 0.76 J/m² too high on average, most of all on nitrides, SiC and diamond, and their differences were worse than predicting none (1.04 against 0.54 J/m²). The dipole is unchecked. Where two metals' barriers were calculated to differ by 0.65 eV or more, the measured difference was typically a third of that, so a ranking of metals is the calculation's, and may not hold in real contacts. The 25 electron barriers that were calculated at 0.6 eV or less, with 1.5 eV or more for holes, were 0.5 eV too low on average. About a fifth of the library was added after this comparison: most of its magnets, ordered alloys and semimetals, every crystal of over 24 atoms, and those with Pr, Nd or a noble gas. Eleven electron barriers with those metals, seven of them Cr's, were then 0.77 eV off, or 0.43 without Cr on BN, which was 2.2 eV too low. Three more were stopped unfinished.", "properties": {"electron barrier": {"bar": "missed, with an error in a change of substrate of 0.63 eV, against a bar of 0.40 and 1.31 for predicting no change", "least_change_taken_as_resolved": "0.65 eV"}, "hole barrier": {"bar": "missed, with an error in a change of substrate of 0.80 eV, against a bar of 0.40 and 1.71 for predicting no change", "least_change_taken_as_resolved": "0.8 eV"}}, "failed": {"a barrier's change between two metals on one substrate": "an error of 0.44 eV, against a bar of 0.40 and 0.38 for predicting no change", "work of separation": "an error in a change of 1.04 J/m², against a bar of 0.45 and 0.54 for predicting no change"}}, "known_limit": "Against measurements of liquid metals on crystals with a gap, this method's works of separation did worse than predicting no change. They are those of ideal, clean faces, and can be many times the measured ones, above all on diamond, SiC and nitrides.", "warnings": ["Nothing tests how far the two crystals would react in time, or whether this interface could be grown. Other faces, endings or oxygen contents can give very different values."], "caution": "Some of these results are doubtful; see the notes after them.", "substrate": {"formula": "InSiTe3", "space_group": "P-31m", "lattice_lengths_A": [7.08, 7.08, 7.206], "face": "(0001)", "cells_in_the_ending": 1, "outer_planes_before_relaxing": "Te₃, Si at 0.7 Å, In₂ at 1.9 Å", "on_the_relaxed_bare_face": "each element's outermost atom lies at a depth of 0.0 Å for Te, 0.7 Å for Si and 1.9 Å for In", "hse06_gap_eV": 0.87, "r2scan_rvv10_gap_without_spin_orbit_coupling_eV": 0.67, "spin_orbit_coupling_included": true, "bare_ionisation_energy_eV": 5.44, "bare_electron_affinity_eV": 4.57}, "film": {"formula": "TiAl3", "space_group": "I4/mmm", "lattice_lengths_A": [3.816, 3.816, 8.548], "face": "(101)", "cells_in_the_ending": 1, "outer_planes_before_relaxing": "Al, Ti at 0.9 Å, Al at 1.7 Å, Al at 2.6 Å", "on_the_relaxed_bare_face": "each element's outermost atom lies at a depth of 0.0 Å for Al and 0.8 Å for Ti", "note": "The lattice lengths are the unstrained crystal's, and the bare levels the strained film's.", "bare_work_function_eV": 4.48}, "fit": "5 cells of TiAl₃(101) on 2 of InSiTe₃(0001), with [1-3-1] along [11-20], in 86.8 Å² and 160 atoms; the film is strained by +1.5% and −4.2% in the plane and +1.0% along its normal", "values": {"electron_barrier_eV": 0.03, "hole_barrier_eV": 0.84, "work_of_separation_J_per_m2": 1.28, "shortest_distance_across_A": 2.54, "interface_dipole_eV": -0.12}, "standard_errors": {"electron_barrier_eV": 0.2, "hole_barrier_eV": 0.2, "interface_dipole_eV": 0.2}, "definitions": {"electron_barrier_eV": "The substrate's conduction edge less the Fermi level.", "hole_barrier_eV": "The Fermi level less the substrate's valence edge.", "work_of_separation_J_per_m2": "The energy to part the interface into two relaxed slabs, with the film still strained.", "shortest_distance_across_A": "The shortest distance between an atom of the substrate and one of the film.", "interface_dipole_eV": "How far joining raises the film's levels against the substrate's, from where a common vacuum level puts them.", "standard_errors": "Rough allowances for tied endings, a field in a slab, charge in r²SCAN's bands or a semimetal's gap on the k-mesh. They aren't statistical, and leave out the method's own error."}, "search": ["the learned potential PET-MAD, with D3's dispersion, relaxed 32 placings of 2 pairs of endings, and has a work of separation of 1.38 J/m² for this one", "InSiTe₃ ends, before relaxing and in one cell of its face, in Te₃, Si at 0.7 Å, In₂ at 1.9 Å", "TiAl₃ ends, before relaxing and in one cell of its face, in Al, Ti at 0.9 Å, Al at 1.7 Å, Al at 2.6 Å"], "other_endings": ["in the same DFT with TiAl₃ ending in Al, Al at 0.9 Å, Ti at 1.7 Å, Al at 2.6 Å, which ranks 0.60 J/m² behind: electron barrier 0.14 eV, hole barrier 0.73 eV, dipole −0.73 eV and work of separation 0.69 J/m², with a bare work function of 3.98 eV for TiAl₃ and Al–Te nearest across (its joined cell's furthest atom, of In, moved 0.40 Å; less sure, for charge in r²SCAN's own bands)"], "bonding": "shortest distance across 2.54 Å (Al–Si, the film's atom first); contacts within 1.17 times their covalent radii and 0.7 Å of both atoms' shortest: Al–Si 3.5 per nm² at 2.54–2.66 Å, Al–Te 9.2 per nm² at 2.68–3.00 Å, Ti–Te 9.2 per nm² at 2.70–3.10 Å, Ti–Si 1.2 per nm² at 2.84 Å", "structure": {"cell_A": [[7.08, 0.0, 0.0], [0.0, 12.263, 0.0], [0.0, 0.0, 53.76]], "symbols": "Te Te Te Si In In Si Te Te Te Te Te Te Si In In Si Te Te Te Te Te Te Si In In Si Te Te Te Te Te Te Si In In Si Te Te Te Te Te Te Si In In Si Te Te Te Te Te Te Si In In Si Te Te Te Te Te Te Si In In Si Te Te Te Te Te Te Si In In Si Te Te Te Al Al Ti Al Al Al Ti Al Al Al Ti Al Al Al Ti Al Al Al Ti Al Al Al Ti Al Al Al Ti Al Al Al Ti Al Al Al Ti Al Al Al Ti Al Al Al Ti Al Al Al Ti Al Al Al Ti Al Al Al Ti Al Al Al Ti Al Al Al Ti Al Al Al Ti Al Al Al Ti Al Al Al Ti Al Al Al Ti Al", "substrate_atoms": 80, "positions_from_the_learned_potential_A": [[4.74, 4.05, 6.84], [1.2, 2.07, 6.84], [1.14, 6.13, 6.84], [7.08, 12.26, 7.58], [0.0, 4.09, 8.73], [3.54, 2.05, 8.73], [0.0, 0.0, 9.88], [5.88, 2.08, 10.62], [2.34, 4.05, 10.62], [5.94, 6.13, 10.62], [4.74, 4.05, 14.03], [1.2, 2.08, 14.03], [1.14, 6.13, 14.03], [0.0, 0.0, 14.77], [0.0, 4.09, 15.93], [3.54, 2.04, 15.93], [0.0, 0.0, 17.09], [5.88, 2.08, 17.83], [2.34, 4.05, 17.83], [5.94, 6.13, 17.83], [4.74, 4.05, 21.24], [1.2, 2.08, 21.24], [1.14, 6.13, 21.24], [0.0, 0.0, 21.98], [0.0, 4.09, 23.14], [3.54, 2.04, 23.14], [0.0, 0.0, 24.29], [5.88, 2.08, 25.03], [2.34, 4.05, 25.03], [5.94, 6.13, 25.03], [4.6, 4.16, 28.33], [1.15, 2.03, 28.46], [1.31, 6.2, 28.07], [0.07, 0.3, 29.96], [7.02, 4.34, 29.76], [3.42, 2.2, 30.29], [0.0, 0.8, 32.32], [5.36, 2.97, 32.61], [1.47, 4.27, 32.16], [6.04, 6.85, 31.53], [1.2, 10.18, 6.84], [4.74, 8.2, 6.84], [4.68, 12.26, 6.84], [3.54, 6.13, 7.58], [3.54, 10.22, 8.73], [0.0, 8.18, 8.73], [3.54, 6.13, 9.88], [2.34, 8.21, 10.62], [5.88, 10.19, 10.62], [2.4, 12.26, 10.62], [1.2, 10.19, 14.03], [4.74, 8.21, 14.03], [4.68, 12.26, 14.03], [3.54, 6.13, 14.77], [3.54, 10.22, 15.93], [0.0, 8.18, 15.93], [3.54, 6.13, 17.09], [2.34, 8.21, 17.83], [5.88, 10.19, 17.83], [2.4, 12.26, 17.83], [1.2, 10.19, 21.24], [4.74, 8.21, 21.24], [4.68, 12.26, 21.24], [3.54, 6.13, 21.98], [3.54, 10.22, 23.14], [0.0, 8.18, 23.14], [3.54, 6.13, 24.29], [2.34, 8.21, 25.03], [5.88, 10.19, 25.03], [2.4, 12.26, 25.03], [1.42, 10.65, 28.92], [4.43, 8.27, 28.17], [4.93, 0.13, 28.79], [3.52, 6.2, 29.36], [4.02, 10.19, 30.61], [7.0, 8.36, 29.33], [3.58, 6.01, 31.78], [2.17, 8.1, 32.14], [6.73, 10.2, 32.65], [3.03, 0.2, 32.65], [1.89, 7.8, 46.92], [2.23, 10.36, 46.18], [6.8, 10.62, 45.3], [1.37, 8.48, 44.4], [1.61, 11.23, 43.54], [3.26, 9.07, 42.66], [0.68, 9.39, 41.79], [2.34, 7.25, 40.92], [2.57, 10.0, 40.04], [7.05, 10.3, 39.19], [1.63, 8.14, 38.3], [1.87, 10.91, 37.47], [3.54, 8.74, 36.61], [0.95, 9.09, 35.7], [5.45, 9.44, 34.92], [2.93, 9.79, 34.11], [4.72, 10.25, 46.92], [5.06, 0.55, 46.18], [2.55, 0.81, 45.3], [4.2, 10.93, 44.4], [4.44, 1.42, 43.54], [6.09, 11.53, 42.66], [3.51, 11.84, 41.79], [5.17, 9.7, 40.92], [5.4, 0.19, 40.04], [2.8, 0.49, 39.17], [4.48, 10.61, 38.3], [4.71, 1.15, 37.44], [6.41, 11.25, 36.58], [3.75, 11.54, 35.82], [1.13, 11.85, 34.65], [5.49, 12.13, 34.08], [3.3, 2.89, 46.92], [3.64, 5.46, 46.18], [1.13, 5.71, 45.3], [2.78, 3.58, 44.4], [3.03, 6.32, 43.54], [4.68, 4.17, 42.66], [2.09, 4.48, 41.79], [3.75, 2.34, 40.92], [3.98, 5.09, 40.04], [1.39, 5.39, 39.15], [3.04, 3.25, 38.27], [3.3, 6.02, 37.4], [4.96, 3.87, 36.51], [2.33, 4.16, 35.64], [6.83, 4.46, 34.64], [4.2, 4.94, 34.02], [0.47, 0.44, 46.92], [0.81, 3.01, 46.18], [5.38, 3.26, 45.3], [7.03, 1.12, 44.4], [0.19, 3.87, 43.54], [1.84, 1.72, 42.66], [6.34, 2.03, 41.79], [0.92, 12.15, 40.92], [1.15, 2.64, 40.04], [5.63, 2.96, 39.16], [0.22, 0.82, 38.3], [0.45, 3.57, 37.4], [2.09, 1.38, 36.54], [6.57, 1.73, 35.66], [3.96, 2.0, 34.78], [1.41, 2.3, 33.99], [6.14, 5.35, 46.92], [6.48, 7.91, 46.18], [3.96, 8.17, 45.3], [5.61, 6.03, 44.4], [5.86, 8.78, 43.54], [0.43, 6.62, 42.66], [4.92, 6.93, 41.79], [6.58, 4.79, 40.92], [6.81, 7.55, 40.04], [4.22, 7.83, 39.18], [5.89, 5.71, 38.28], [6.14, 8.47, 37.45], [0.71, 6.28, 36.51], [5.18, 6.67, 35.66], [2.59, 7.02, 34.76], [7.05, 7.28, 33.97]], "relaxed_positions_A": [[4.74, 4.05, 6.84], [1.2, 2.07, 6.84], [1.14, 6.13, 6.84], [7.08, 12.26, 7.58], [0.0, 4.09, 8.73], [3.54, 2.05, 8.73], [0.0, 0.0, 9.88], [5.88, 2.08, 10.62], [2.34, 4.05, 10.62], [5.94, 6.13, 10.62], [4.74, 4.05, 14.03], [1.2, 2.08, 14.03], [1.14, 6.13, 14.03], [0.0, 0.0, 14.77], [0.0, 4.09, 15.93], [3.54, 2.04, 15.93], [0.0, 0.0, 17.09], [5.88, 2.08, 17.83], [2.34, 4.05, 17.83], [5.94, 6.13, 17.83], [4.74, 4.05, 21.24], [1.2, 2.08, 21.24], [1.14, 6.13, 21.24], [0.0, 0.0, 21.98], [0.0, 4.09, 23.14], [3.54, 2.04, 23.14], [0.0, 0.0, 24.29], [5.88, 2.08, 25.03], [2.34, 4.05, 25.03], [5.94, 6.13, 25.03], [4.55, 4.18, 28.3], [1.14, 2.04, 28.43], [1.28, 6.18, 28.09], [0.05, 0.33, 29.95], [6.95, 4.31, 29.78], [3.38, 2.25, 30.3], [0.04, 0.79, 32.34], [5.44, 2.99, 32.61], [1.51, 4.23, 32.12], [6.07, 6.83, 31.48], [1.2, 10.18, 6.84], [4.74, 8.2, 6.84], [4.68, 12.26, 6.84], [3.54, 6.13, 7.58], [3.54, 10.22, 8.73], [0.0, 8.18, 8.73], [3.54, 6.13, 9.88], [2.34, 8.21, 10.62], [5.88, 10.19, 10.62], [2.4, 12.26, 10.62], [1.2, 10.19, 14.03], [4.74, 8.21, 14.03], [4.68, 12.26, 14.03], [3.54, 6.13, 14.77], [3.54, 10.22, 15.93], [0.0, 8.18, 15.93], [3.54, 6.13, 17.09], [2.34, 8.21, 17.83], [5.88, 10.19, 17.83], [2.4, 12.26, 17.83], [1.2, 10.19, 21.24], [4.74, 8.21, 21.24], [4.68, 12.26, 21.24], [3.54, 6.13, 21.98], [3.54, 10.22, 23.14], [0.0, 8.18, 23.14], [3.54, 6.13, 24.29], [2.34, 8.21, 25.03], [5.88, 10.19, 25.03], [2.4, 12.26, 25.03], [1.39, 10.68, 28.91], [4.39, 8.27, 28.15], [4.89, 0.16, 28.8], [3.5, 6.21, 29.39], [4.02, 10.19, 30.58], [6.98, 8.37, 29.3], [3.59, 5.98, 31.84], [2.2, 8.12, 32.16], [6.74, 10.19, 32.65], [3.04, 0.24, 32.67], [1.89, 7.79, 47.0], [2.23, 10.36, 46.26], [6.8, 10.61, 45.38], [1.37, 8.47, 44.48], [1.62, 11.22, 43.62], [3.27, 9.07, 42.74], [0.68, 9.38, 41.88], [2.34, 7.24, 41.0], [2.57, 9.99, 40.12], [7.06, 10.29, 39.26], [1.64, 8.14, 38.35], [1.87, 10.9, 37.51], [3.56, 8.71, 36.63], [0.96, 9.07, 35.75], [5.47, 9.45, 34.91], [2.93, 9.82, 34.15], [4.73, 10.25, 47.0], [5.07, 0.55, 46.26], [2.55, 0.8, 45.38], [4.2, 10.93, 44.48], [4.45, 1.41, 43.62], [6.1, 11.52, 42.74], [3.52, 11.83, 41.88], [5.17, 9.69, 41.0], [5.4, 0.18, 40.12], [2.81, 0.49, 39.23], [4.48, 10.59, 38.35], [4.73, 1.14, 37.49], [6.42, 11.24, 36.62], [3.77, 11.54, 35.86], [1.14, 11.86, 34.67], [5.5, 12.12, 34.07], [3.31, 2.89, 47.0], [3.65, 5.45, 46.26], [1.14, 5.71, 45.38], [2.79, 3.57, 44.48], [3.03, 6.32, 43.62], [4.68, 4.16, 42.74], [2.1, 4.47, 41.88], [3.76, 2.33, 41.0], [3.99, 5.09, 40.12], [1.39, 5.39, 39.22], [3.05, 3.24, 38.33], [3.31, 6.0, 37.46], [4.97, 3.85, 36.57], [2.34, 4.15, 35.71], [6.85, 4.44, 34.68], [4.21, 4.91, 34.06], [0.48, 0.44, 47.0], [0.82, 3.0, 46.26], [5.39, 3.25, 45.38], [7.04, 1.12, 44.48], [0.2, 3.86, 43.62], [1.85, 1.71, 42.74], [6.35, 2.02, 41.88], [0.93, 12.14, 41.0], [1.16, 2.63, 40.12], [5.64, 2.95, 39.24], [0.22, 0.81, 38.36], [0.46, 3.56, 37.46], [2.11, 1.37, 36.59], [6.58, 1.71, 35.71], [3.97, 2.0, 34.78], [1.43, 2.33, 34.01], [6.14, 5.34, 47.0], [6.48, 7.9, 46.26], [3.97, 8.16, 45.38], [5.62, 6.02, 44.48], [5.86, 8.77, 43.62], [0.43, 6.61, 42.74], [4.93, 6.93, 41.88], [6.59, 4.79, 41.0], [6.82, 7.54, 40.12], [4.23, 7.83, 39.24], [5.9, 5.7, 38.33], [6.15, 8.47, 37.49], [0.74, 6.27, 36.54], [5.2, 6.66, 35.71], [2.61, 7.02, 34.74], [7.04, 7.26, 33.96]], "largest_force_eV_per_A": 0.021}, "notes_on_the_results": {"warnings": ["The Fermi level has reached r²SCAN's own conduction band, whose carriers hold it back, so the barriers are less sure. The edges are read just behind the relaxed atoms."]}, "run_times": ["structure search with the learned potential PET-MAD and D3 (160 atoms): 436 s on 16 vCPUs (AMD EPYC).", "r²SCAN+rVV10 potentials and edges of a bulk crystal in our DFT code (10 atoms): 5 s on 16 vCPUs (AMD EPYC).", "HSE06 band edges of a bulk crystal in our DFT code (10 atoms): 15 s on 16 vCPUs (AMD EPYC).", "r²SCAN+rVV10 relaxation of a slab in our DFT code, 5 runs (80 to 160 atoms): 40 to 368 s each on 16 vCPUs (AMD EPYC).", "r²SCAN+rVV10 single point of a slab in our DFT code, 2 runs (160 atoms): 409 to 500 s each on 60 vCPUs (Intel Xeon).", "r²SCAN+rVV10 single point of a slab in our DFT code, 3 runs (80 atoms): 32 to 135 s each on 16 vCPUs (AMD EPYC)."]}